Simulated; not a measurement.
{"formula": "SrSF", "space_group": "C2/m", "property": "band gap", "method": {"name": "HSE06, without phonons or spin–orbit coupling, but for the values that name the coupling", "program": "dft", "known_error": "In our tests on 150 semiconductors to which it gave 1 to 4 eV, HSE06 missed the measured gap by 0.3 eV on average, and was up to about 1 eV too narrow in ionic ones."}, "notes": ["HSE06's band edges were sought on its k-mesh, at points where the ground state's bands lie at or near their edges, and where its own levels pointed to a narrower gap. So a place that symmetry doesn't fix is usually taken from those bands, and is only rough.", "Coordinates of k are in the reciprocal axes of the conventional cell."], "structure": {"cell": {"a": 5.753, "b": 5.816, "c": 7.223, "beta": 103.77}, "sites": [["Sr", "4i", 0.2017, 0, 0.7971], ["S", "4i", 0.3629, 0, 0.3747], ["F", "4g", 0, 0.2409, 0]], "relaxed_in": "r²SCAN", "starting_structure": "a guess, made by putting other elements into another crystal's structure, and relaxing or resizing it with learned potentials"}, "values": {"band_gap_eV": 3.93, "gap_type": "indirect", "valence_top_at": "near k = (0.32, 0, 0.31)", "conduction_bottom_at": "near k = (0.71, 0, −0.44)", "least_direct_gap_eV": 3.98, "least_direct_gap_at": "near k = (0.21, 0, 0.24)", "band_gap_with_spin_orbit_eV": 3.93}, "ground_state": {"method": "r²SCAN", "program": "dft", "energy_above_hull_meV_per_atom": 14, "band_gap_eV": 3.01, "magnetic_order": "none"}, "notes_on_the_results": {"notes": ["Spin–orbit coupling doesn't change the gap in r²SCAN on this structure, and so is taken not to change HSE06's."]}, "run_times": {"this_property": ["HSE06 single point with band energies (6 atoms, 48 k-points, bands at 8 k-points): 7 s on 16 vCPUs (AMD EPYC).", "r²SCAN+SOC single point with band energies (6 atoms, 96 k-points, with a search for the band edges over many further k-points): 7 s on 16 vCPUs (AMD EPYC).", "Together these used 3.7 vCPU-minutes.", "Of these, the runs added for a study of the band edges with spin–orbit coupling (methods run: r²SCAN+SOC) used 1.9 vCPU-minutes.", "A calculation may also rest on runs that weren't added for it."]}}